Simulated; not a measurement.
{"formula": "Hf3NiBe2Al3", "space_group": "P-62m", "property": "orbital make-up of the electronic states", "method": {"name": "r²SCAN, with Löwdin's projections of the states", "program": "our DFT code", "known_error": "In our tests on 61 crystals, our DFT code and VASP agreed within 0.05 eV on a centre and 1 point on a share nine times in ten, but another choice of orbitals often changes a share by 10 to 60% of itself, and typically moves a centre by 0.1 eV, or by 0.3 for an early metal's d and 0.7 for a metal's p."}, "notes": ["Our DFT code projects the states on free atoms' orbitals, made orthogonal by Löwdin's method, and our own script averages over energy, so counts and shares are approximate.", "A shell's centre is the mean energy of the middle 80% of its filled states, over all its element's atoms, and its marks are the means around their 10% and 90% points. Its count includes its share of the bonds, so a formally empty shell has one too.", "Energies are from the Fermi level, and states are counted down to −12 eV, or −17 for Hf 5d and Al 3p. A shell may have gaps between its marks, so its centre is a mean and needn't be a level. Weight in a distant band can pull a mark far out, and the centre too.", "Densities of states are of both spins, and are converged to about 5%, except beside narrow peaks and in dips. Those at the Fermi level are averaged over about 0.1 eV, so beside a steep edge they take in its tail.", "The rest of the states lies in shells that aren't named, such as most elements' outer s, or in no orbital, as between the atoms. Most metals' empty p shells aren't projected on, so their neighbours' counts and shares take in part of that weight.", "These states are calculated without spin–orbit coupling, which would split Hf 5d."], "structure": {"cell": {"a": 6.343, "c": 3.898}, "sites": [["Hf", "3f", 0.4164, 0, 0], ["Ni", "1a", 0, 0, 0], ["Be", "2d", "1/3", "2/3", 0.5], ["Al", "3g", 0.7524, 0, 0.5]], "relaxed_in": "r²SCAN", "starting_structure": "a guess, made by putting other elements into another crystal's structure, and relaxing or resizing it with learned potentials"}, "values": {"filled_shells": {"Hf 5d": {"electrons_per_atom": 3.0, "centre_eV": -2.39, "lower_mark_eV": -5.4, "upper_mark_eV": -0.7}, "Ni 3d": {"electrons_per_atom": 8.8, "centre_eV": -2.8, "lower_mark_eV": -3.9, "upper_mark_eV": -1.6}, "Al 3p": {"electrons_per_atom": 2.3, "centre_eV": -3.52, "lower_mark_eV": -7.1, "upper_mark_eV": -1.1}}, "states_at_the_fermi_level_per_eV_per_atom": 0.3, "mean_states_per_eV_per_atom_in_ranges_from_the_fermi_level": {"−1.5 to 0 eV": 0.51, "−0.3 to 0 eV": 0.26, "0 to 0.3 eV": 0.34, "0 to 1.5 eV": 0.51}, "shares_at_the_fermi_level_percent": {"Hf 5d": 55, "Al 3p": 18, "Ni 3d": 9, "the rest": 17}, "states_at_the_fermi_level_per_eV_per_atom_of_its_element": {"Hf 5d": 0.51, "Ni 3d": 0.25, "Al 3p": 0.16}}, "ground_state": {"method": "r²SCAN", "program": "our DFT code", "energy_above_hull_meV_per_atom": 0, "magnetic_order": "none"}, "notes_on_the_results": {"notes": ["Within 1.5 eV of the Fermi level the density of states, per eV and atom and averaged over about 0.1 eV, is highest (1.22) at −1.40 eV. Within 1.5 eV of the Fermi level it is lowest (0.25) at −0.25 eV."]}, "run_times": {"this_property": ["Our DFT code, r²SCAN single point with density of states (9 atoms, 441 k-points, 2,448-point k-mesh for the density of states): 27 s on 16 vCPUs (Intel Xeon)."]}}